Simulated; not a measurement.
{"formula": "NaCm(CO3)2", "space_group": "Pmc2_1", "property": "magnetic ground state among collinear orders", "method": {"name": "r²SCAN", "program": "dft", "known_error": "On compounds of Ce, Yb and the actinides in our tests, it told rightly whether a magnet has a net moment or is an antiferromagnet in 29 of 41, and gave moments to 30 of 43 that have no magnetic order."}, "notes": ["The moments are spins alone, and a site's is that within a sphere whose radius is about 0.4 of its atom's shortest bond.", "The values with spin–orbit coupling rest on a further run, with no atom moved and the spins started along c. All the others leave it out.", "Nearly all the compounds of Cm from which the hull is built are copies of like elements' compounds, so a missing competing phase is likelier than usual.", "The gap in r²SCAN is typically 20 to 30% too narrow, by our tests.", "With spin–orbit coupling a gap in r²SCAN is usually too narrow, so it needn't be nearer the real one than the gap without."], "caution": "Some of these results are doubtful; see the notes after them.", "structure": {"cell": {"a": 5.115, "b": 6.348, "c": 7.035}, "sites": [["Na", "2a", 0, 0.0219, 0], ["Cm", "2b", 0.5, 0.3657, 0.2989], ["C", "2a", 0, 0.4678, 0.9701], ["C", "2b", 0.5, 0.0854, 0.7153], ["O", "2a", 0, 0.3544, 0.3846], ["O", "2b", 0.5, 0.2699, 0.6367], ["O", "4c", 0.2207, 0.3787, 0.0065], ["O", "4c", 0.2869, 0.0112, 0.2525]], "relaxed_in": "r²SCAN", "starting_structure": "a guess, made by putting other elements into another crystal's structure, with its cell estimated from like compounds, by learned potentials and a fit to DFT's volumes"}, "values": {"magnetic_order": "antiferromagnetic", "kind_of_order_is_decided_in_this_method": true, "net_moment_μB_per_formula_unit": 0.0, "site_moments_μB": {"Cm": [6.54, -6.54]}, "with_spin_orbit": {"sizes_of_spin_moments_μB": {"Cm": 6.37}}, "without_it_on_the_same_k_points": {"sizes_of_spin_moments_μB": {"Cm": 6.54}}, "list_of_orders": [{"order": "the ground state's order (spins opposed in all of the Cm–Cm pairs at 3.91 Å, all at 5.11 Å, all at 5.82 Å and none at 6.35 Å)", "energy_meV_per_magnetic_atom": -2.2}, {"order": "spins opposed in all of the Cm–Cm pairs at 3.91 Å, all at 5.11 Å, none at 5.82 Å and all at 6.35 Å", "energy_meV_per_magnetic_atom": -2.1}, {"order": "spins opposed in all of the Cm–Cm pairs at 3.91 Å, none at 5.11 Å, all at 5.82 Å and none at 6.35 Å", "energy_meV_per_magnetic_atom": -1.7}, {"order": "spins opposed in all of the Cm–Cm pairs at 3.91 Å, none at 5.11 Å, none at 5.82 Å and all at 6.35 Å", "energy_meV_per_magnetic_atom": -1.6}, {"order": "parallel spins", "energy_meV_per_magnetic_atom": 0}]}, "ground_state": {"method": "r²SCAN", "program": "dft", "energy_above_hull_meV_per_atom": 0}, "notes_on_the_results": {"notes": ["By their coarse meshes of k-points, the list's energies can be several meV off.", "Spins are opposed in all of the Cm–Cm pairs at 3.91 Å and in all at 5.11 Å. The spins form alternating (102) layers, 2.9 Å apart. The pairs that O bridges at over 140° are Cm–O–Cm at 5.11 Å (153°), all opposed.", "This is the lowest state found from 12 collinear starts. The list's distances and energies, per Cm, are from rougher runs with fewer k-points, on the structure relaxed from parallel spins. With the full k-points, and relaxed only where that promised a gain, this state lies 2.2 meV per Cm below parallel spins. Relaxing this order promised next to no gain, so its structure is the one to which the parallel start relaxed. The list leaves out further states, from −1.5 up.", "The ground state's band edges weren't searched for again with spin–orbit coupling, so its gap with that may be too wide."]}}